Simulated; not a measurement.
{"series": "Diffusion of Mn along the Σ11 (113)[1-10] symmetric tilt boundary of metals", "what_changes": "the host", "about": "These values are gathered from the members' own records, and the series may have further members that aren't given here. A pair of members is compared in the methods that have both. The methods disagree on it if two put it in opposite orders, each by more than any stated margin, and it's otherwise too close to tell if one is within that margin. Signs are counted likewise. A percentage is null where the mean size is within the margin. Agreement between methods doesn't show that they're right.", "quantities": [{"quantity": "activation energy in the easiest direction, in eV", "methods_and_checks": [{"for": ["Co (fcc)"], "about": "Each activation energy counts from the lowest state in its own cell, so a boundary that binds the mover can have a higher one than the crystal and still carry more. H, B, C, N and O were made to travel only as interstitials. This sort missed its lab check, of activation energies in metals. Differences between guests in one metal were off by 0.41 eV, or 148% of their measured size. Differences between metals' self-diffusion were off by 0.50 eV, or 54% of their measured size. Most guests' measurements are of the triple product, which includes segregation, and were compared with the route's top over the guest in the perfect crystal. The median of three of our higher-energy boundaries stood for a polycrystal. Each was taken in its easiest direction, though a real polycrystal needs the harder ones too."}, {"for": ["Cu (fcc)", "Mo (bcc)", "Rh (fcc)", "Ir (fcc)"], "about": "r²SCAN forms and saddles in the DFT code, from a learned potential's search, with the other methods as single points on those structures, scaled to their own lattices. They're at 0 K, with one defect in a small periodic cell. Each activation energy counts from the lowest state in its own cell, so a boundary that binds the mover can have a higher one than the crystal and still carry more. H, B, C, N and O were made to travel only as interstitials. This sort missed its lab check, of activation energies in metals. Differences between guests in one metal were off by 0.41 eV, or 148% of their measured size. Differences between metals' self-diffusion were off by 0.50 eV, or 54% of their measured size. Most guests' measurements are of the triple product, which includes segregation, and were compared with the route's top over the guest in the perfect crystal. The median of three of our higher-energy boundaries stood for a polycrystal. Each was taken in its easiest direction, though a real polycrystal needs the harder ones too."}], "members": [{"member": "Co (fcc)"}, {"member": "Cu (fcc)", "r²SCAN": 1.38, "PBEsol": 1.44, "RPBE": 1.16}, {"member": "Mo (bcc)", "r²SCAN": 1.58, "PBEsol": 1.57, "RPBE": 1.48}, {"member": "Rh (fcc)", "r²SCAN": 2.29, "PBEsol": 2.63, "RPBE": 2.16}, {"member": "Ir (fcc)", "r²SCAN": 2.66, "PBEsol": 2.9, "RPBE": 2.48}]}, {"quantity": "segregation energy of the lowest state, in eV (negative where it's bound)", "methods_and_checks": [{"for": ["Co (fcc)"], "about": "Each activation energy counts from the lowest state in its own cell, so a boundary that binds the mover can have a higher one than the crystal and still carry more. H, B, C, N and O were made to travel only as interstitials. This sort missed its lab check, of activation energies in metals. Differences between guests in one metal were off by 0.41 eV, or 148% of their measured size. Differences between metals' self-diffusion were off by 0.50 eV, or 54% of their measured size. Most guests' measurements are of the triple product, which includes segregation, and were compared with the route's top over the guest in the perfect crystal. The median of three of our higher-energy boundaries stood for a polycrystal. Each was taken in its easiest direction, though a real polycrystal needs the harder ones too."}, {"for": ["Cu (fcc)", "Mo (bcc)", "Rh (fcc)", "Ir (fcc)"], "about": "r²SCAN forms and saddles in the DFT code, from a learned potential's search, with the other methods as single points on those structures, scaled to their own lattices. They're at 0 K, with one defect in a small periodic cell. Each activation energy counts from the lowest state in its own cell, so a boundary that binds the mover can have a higher one than the crystal and still carry more. H, B, C, N and O were made to travel only as interstitials. This sort missed its lab check, of activation energies in metals. Differences between guests in one metal were off by 0.41 eV, or 148% of their measured size. Differences between metals' self-diffusion were off by 0.50 eV, or 54% of their measured size. Most guests' measurements are of the triple product, which includes segregation, and were compared with the route's top over the guest in the perfect crystal. The median of three of our higher-energy boundaries stood for a polycrystal. Each was taken in its easiest direction, though a real polycrystal needs the harder ones too."}], "members": [{"member": "Co (fcc)"}, {"member": "Cu (fcc)", "r²SCAN": -0.12, "PBEsol": -0.07, "RPBE": -0.07}, {"member": "Mo (bcc)", "r²SCAN": -0.68, "PBEsol": -1.16, "RPBE": -0.88}, {"member": "Rh (fcc)", "r²SCAN": -0.08, "PBEsol": -0.05, "RPBE": -0.06}, {"member": "Ir (fcc)", "r²SCAN": -0.11, "PBEsol": -0.05, "RPBE": -0.07}]}, {"quantity": "activation energy in the easiest direction less the perfect crystal's, in eV", "methods_and_checks": [{"for": ["Co (fcc)"], "about": "Each activation energy counts from the lowest state in its own cell, so a boundary that binds the mover can have a higher one than the crystal and still carry more. H, B, C, N and O were made to travel only as interstitials. This sort missed its lab check, of activation energies in metals. Differences between guests in one metal were off by 0.41 eV, or 148% of their measured size. Differences between metals' self-diffusion were off by 0.50 eV, or 54% of their measured size. Most guests' measurements are of the triple product, which includes segregation, and were compared with the route's top over the guest in the perfect crystal. The median of three of our higher-energy boundaries stood for a polycrystal. Each was taken in its easiest direction, though a real polycrystal needs the harder ones too."}, {"for": ["Cu (fcc)", "Mo (bcc)", "Rh (fcc)", "Ir (fcc)"], "about": "r²SCAN forms and saddles in the DFT code, from a learned potential's search, with the other methods as single points on those structures, scaled to their own lattices. They're at 0 K, with one defect in a small periodic cell. Each activation energy counts from the lowest state in its own cell, so a boundary that binds the mover can have a higher one than the crystal and still carry more. H, B, C, N and O were made to travel only as interstitials. This sort missed its lab check, of activation energies in metals. Differences between guests in one metal were off by 0.41 eV, or 148% of their measured size. Differences between metals' self-diffusion were off by 0.50 eV, or 54% of their measured size. Most guests' measurements are of the triple product, which includes segregation, and were compared with the route's top over the guest in the perfect crystal. The median of three of our higher-energy boundaries stood for a polycrystal. Each was taken in its easiest direction, though a real polycrystal needs the harder ones too."}], "members": [{"member": "Co (fcc)"}, {"member": "Cu (fcc)", "r²SCAN": -0.51, "PBEsol": -0.59, "RPBE": -0.48}, {"member": "Mo (bcc)", "r²SCAN": -2.78, "PBEsol": -2.45, "RPBE": -2.34}, {"member": "Rh (fcc)", "r²SCAN": -1.32, "PBEsol": -1.27, "RPBE": -1.17}, {"member": "Ir (fcc)", "r²SCAN": -1.61, "PBEsol": -1.65, "RPBE": -1.51}]}, {"quantity": "activation energy of that mover's dilute flux in the easiest direction less the perfect crystal's, in eV (with the segregation energy counted)", "methods_and_checks": [{"for": ["Co (fcc)"], "about": "Each activation energy counts from the lowest state in its own cell, so a boundary that binds the mover can have a higher one than the crystal and still carry more. H, B, C, N and O were made to travel only as interstitials. This sort missed its lab check, of activation energies in metals. Differences between guests in one metal were off by 0.41 eV, or 148% of their measured size. Differences between metals' self-diffusion were off by 0.50 eV, or 54% of their measured size. Most guests' measurements are of the triple product, which includes segregation, and were compared with the route's top over the guest in the perfect crystal. The median of three of our higher-energy boundaries stood for a polycrystal. Each was taken in its easiest direction, though a real polycrystal needs the harder ones too."}, {"for": ["Cu (fcc)", "Mo (bcc)", "Rh (fcc)", "Ir (fcc)"], "about": "r²SCAN forms and saddles in the DFT code, from a learned potential's search, with the other methods as single points on those structures, scaled to their own lattices. They're at 0 K, with one defect in a small periodic cell. Each activation energy counts from the lowest state in its own cell, so a boundary that binds the mover can have a higher one than the crystal and still carry more. H, B, C, N and O were made to travel only as interstitials. This sort missed its lab check, of activation energies in metals. Differences between guests in one metal were off by 0.41 eV, or 148% of their measured size. Differences between metals' self-diffusion were off by 0.50 eV, or 54% of their measured size. Most guests' measurements are of the triple product, which includes segregation, and were compared with the route's top over the guest in the perfect crystal. The median of three of our higher-energy boundaries stood for a polycrystal. Each was taken in its easiest direction, though a real polycrystal needs the harder ones too."}], "members": [{"member": "Co (fcc)"}, {"member": "Cu (fcc)", "r²SCAN": -0.64, "PBEsol": -0.66, "RPBE": -0.55}, {"member": "Mo (bcc)", "r²SCAN": -3.46, "PBEsol": -3.62, "RPBE": -3.23}, {"member": "Rh (fcc)", "r²SCAN": -1.4, "PBEsol": -1.32, "RPBE": -1.23}, {"member": "Ir (fcc)", "r²SCAN": -1.72, "PBEsol": -1.7, "RPBE": -1.58}]}]}